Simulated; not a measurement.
{"series": "Ordered monolayers: R = 12,12,12-trifluorododecyl; bare rutile SnO₂(110); 3.11 molecules per nm²", "what_changes": "the head", "about": "These values are gathered from the members' own records, and the series may have further members that aren't given here. A pair of members is compared in the methods that have both. The methods disagree on it if two put it in opposite orders, each by more than any stated margin, and it's otherwise too close to tell if one is within that margin. Signs are counted likewise. A percentage is null where the mean size is within the margin. Agreement between methods doesn't show that they're right.", "quantities": [{"quantity": "the energy of the equation, per molecule, in eV", "methods_and_checks": ["Plane-wave PAW DFT in VASP 6.6.1, at 0 K with no vibrations. rev-vdW-DF2 relaxed the structures, and r²SCAN+rVV10, optB88-vdW and BEEF-vdW are single points on those. These calculations missed our marks against measured monolayers, as their changes of work function are off by 69 to 87%, mostly too negative, and their energies are unchecked. A second, harder search of 55 random layers found a packing over 0.1 eV lower for 3 of them, by up to 0.3 eV (16%). It moved their changes of work function, which depend strongly on the packing, by about 0.14 eV (12%) on average, and by up to 1.6 eV."], "members": [{"member": "R–COOH → RCOO* + H*", "rev-vdW-DF2": -3.29, "r²SCAN+rVV10": -3.65, "optB88-vdW": -3.83, "BEEF-vdW": -2.81}, {"member": "R–PO(OH)₂ → RPO₃H* + H*", "note": "A proton has passed between the cell's heads, which hold 0 and 2 acidic H, so the equation gives only their average form.", "rev-vdW-DF2": -4.2, "r²SCAN+rVV10": -4.68, "optB88-vdW": -4.77, "BEEF-vdW": -3.55}, {"member": "R–SH → RS* + H*", "rev-vdW-DF2": -2.74, "r²SCAN+rVV10": -3.04, "optB88-vdW": -3.23, "BEEF-vdW": -2.13}], "agreement": {"margin": 0.1, "all methods": {"on_each_member's_sign": {"agree": 3, "disagree": 0}, "on_each_pair's_order": {"agree": 3, "disagree": 0}}, "r²SCAN+rVV10 against rev-vdW-DF2": {"on_each_member's_sign": {"agree": 3, "disagree": 0}, "on_each_pair's_order": {"agree": 3, "disagree": 0}, "mean_difference": -0.38, "mean_absolute_difference_as_percent_of_the_mean_size": 11.1, "mean_absolute_difference_in_changes_between_members_as_percent_of_their_mean_size": 12.3}, "optB88-vdW against rev-vdW-DF2": {"on_each_member's_sign": {"agree": 3, "disagree": 0}, "on_each_pair's_order": {"agree": 3, "disagree": 0}, "mean_difference": -0.533, "mean_absolute_difference_as_percent_of_the_mean_size": 15.6, "mean_absolute_difference_in_changes_between_members_as_percent_of_their_mean_size": 5.5}, "BEEF-vdW against rev-vdW-DF2": {"on_each_member's_sign": {"agree": 3, "disagree": 0}, "on_each_pair's_order": {"agree": 3, "disagree": 0}, "mean_difference": 0.58, "mean_absolute_difference_as_percent_of_the_mean_size": 17.0, "mean_absolute_difference_in_changes_between_members_as_percent_of_their_mean_size": 11.6}}}, {"quantity": "the change of work function, in eV", "methods_and_checks": ["Plane-wave PAW DFT in VASP 6.6.1, at 0 K with no vibrations. rev-vdW-DF2 relaxed the structures, and r²SCAN+rVV10, optB88-vdW and BEEF-vdW are single points on those. These calculations missed our marks against measured monolayers, as their changes of work function are off by 69 to 87%, mostly too negative, and their energies are unchecked. A second, harder search of 55 random layers found a packing over 0.1 eV lower for 3 of them, by up to 0.3 eV (16%). It moved their changes of work function, which depend strongly on the packing, by about 0.14 eV (12%) on average, and by up to 1.6 eV."], "members": [{"member": "R–COOH → RCOO* + H*", "rev-vdW-DF2": -1.19, "r²SCAN+rVV10": -1.23, "optB88-vdW": -1.18, "BEEF-vdW": -1.11}, {"member": "R–PO(OH)₂ → RPO₃H* + H*", "note": "A proton has passed between the cell's heads, which hold 0 and 2 acidic H, so the equation gives only their average form.", "rev-vdW-DF2": -0.76, "r²SCAN+rVV10": -0.79, "optB88-vdW": -0.76, "BEEF-vdW": -0.69}, {"member": "R–SH → RS* + H*", "rev-vdW-DF2": -0.33, "r²SCAN+rVV10": -0.31, "optB88-vdW": -0.33, "BEEF-vdW": -0.26}], "agreement": {"margin": 0.3, "all methods": {"on_each_member's_sign": {"agree": 2, "disagree": 0, "too_close_to_tell": 1}, "on_each_pair's_order": {"agree": 3, "disagree": 0}}, "r²SCAN+rVV10 against rev-vdW-DF2": {"on_each_member's_sign": {"agree": 3, "disagree": 0}, "on_each_pair's_order": {"agree": 3, "disagree": 0}, "mean_difference": -0.0167, "mean_absolute_difference_as_percent_of_the_mean_size": 3.9, "mean_absolute_difference_in_changes_between_members_as_percent_of_their_mean_size": 7.0}, "optB88-vdW against rev-vdW-DF2": {"on_each_member's_sign": {"agree": 3, "disagree": 0}, "on_each_pair's_order": {"agree": 3, "disagree": 0}, "mean_difference": 0.00333, "mean_absolute_difference_as_percent_of_the_mean_size": 0.4, "mean_absolute_difference_in_changes_between_members_as_percent_of_their_mean_size": 1.2}, "BEEF-vdW against rev-vdW-DF2": {"on_each_member's_sign": {"agree": 2, "disagree": 0, "too_close_to_tell": 1}, "on_each_pair's_order": {"agree": 3, "disagree": 0}, "mean_difference": 0.0733, "mean_absolute_difference_as_percent_of_the_mean_size": 9.6, "mean_absolute_difference_in_changes_between_members_as_percent_of_their_mean_size": 1.2}}}]}